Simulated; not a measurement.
{"formula": "MgB2S4", "space_group": "P2_1/c", "property": "orbital make-up of the electronic states", "method": {"name": "r²SCAN, with Löwdin's projections of the states", "program": "our DFT code", "known_error": "In our tests on 61 crystals, our DFT code and VASP agreed within 0.05 eV on a centre and 1 point on a share nine times in ten, but another choice of orbitals often changes a share by 10 to 60% of itself, and typically moves a centre by 0.1 eV, or by 0.3 for an early metal's d and 0.7 for a metal's p."}, "notes": ["Our DFT code projects the states on free atoms' orbitals, made orthogonal by Löwdin's method, and our own script averages over energy, so counts and shares are approximate.", "A shell's centre is the mean energy of the middle 80% of its filled states, over all its element's atoms, and its marks are the means around their 10% and 90% points. Its count includes its share of the bonds, so a formally empty shell has one too.", "Energies are from the valence-band top, and states are counted down to −17 eV. A shell may have gaps between its marks, so its centre is a mean and needn't be a level. Weight in a distant band can pull a mark far out, and the centre too.", "The shares of the highest filled and the lowest empty state are means over any states that are degenerate with them. Those within 0.3 eV can differ, since a flatter band nearby can outweigh that state.", "The remaining notes are on the crystal's structure and ground state.", "The gap in r²SCAN is typically 20 to 30% too narrow, by our tests."], "caution": "Some of these results are doubtful; see the notes after them.", "structure": {"cell": {"a": 6.071, "b": 14.557, "c": 6.133, "beta": 112.87}, "sites": [["Mg", "4e", 0.051, 0.1564, 0.2606], ["B", "4e", 0.45, 0.7275, 0.8793], ["B", "4e", 0.423, 0.0782, 0.888], ["S", "4e", 0.2448, 0.7413, 0.054], ["S", "4e", 0.266, 0.5341, 0.4045], ["S", "4e", 0.2954, 0.1833, 0.9978], ["S", "4e", 0.5769, 0.6058, 0.9168]], "relaxed_in": "r²SCAN", "starting_structure": "a guess, made by putting other elements into another crystal's structure, and relaxing or resizing it with learned potentials"}, "values": {"filled_shells": {"B 2p": {"electrons_per_atom": 2.3, "centre_eV": null, "lower_mark_eV": null, "upper_mark_eV": -2.4}, "S 3p": {"electrons_per_atom": 4.6, "centre_eV": -3.0, "lower_mark_eV": -6.7, "upper_mark_eV": -0.5}}, "shares_within_0.3_eV_of_the_valence_band_top_percent": {"S 3p": 95, "B 2p": 1, "the rest": 3}, "shares_within_0.3_eV_of_the_conduction_band_bottom_percent": {"S 3p": 24, "B 2p": 18, "the rest": 58}, "shares_of_the_highest_filled_state_percent": {"S 3p": 96, "B 2p": 1, "the rest": 2}, "shares_of_the_lowest_empty_state_percent": {"S 3p": 23, "B 2p": 12, "the rest": 64}}, "ground_state": {"method": "r²SCAN", "program": "our DFT code", "energy_above_hull_meV_per_atom": 61, "magnetic_order": "none"}, "notes_on_the_results": {"notes": ["Part of B 2p lies far down, among the s bands, which pull its lower mark down to −13.5 eV, and can pull its centre too, which comes out at −6.75 eV, so neither is given as a value.", "The rest of the states lies in shells that aren't named, such as most elements' outer s, or in no orbital, as between the atoms. At the conduction-band bottom it is so large that the named shells are a poor description. Most metals' empty p shells aren't projected on, so their neighbours' counts and shares take in part of that weight.", "The remaining notes are on the crystal's structure and ground state.", "The crystal's relaxation moved far from the starting structure."]}, "run_times": {"this_property": ["Our DFT code, r²SCAN single point with density of states (28 atoms, 75 k-points, 400-point k-mesh for the density of states): 46 s on 16 vCPUs (AMD EPYC)."]}}